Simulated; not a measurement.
{"material": "Pnma PtSi(100) on F-43m CdSe(110)", "family": "metals on semiconductors and insulators", "design": {"substrate": "CdSe F-43m", "film": "PtSi", "fit": 1}, "method": "One abrupt interface between two stoichiometric slabs in vacuum, at 0 K, with the film strained to the substrate. Indices are on the axes of each space group's standard setting. Each crystal was relaxed beforehand in r²SCAN+rVV10 in VASP. The learned potential PET-MAD ranked its faces and endings, and with D3 chose the arrangement, and but for magnetic metals and some other magnets set the film's thinning and inner displacements and each slab's far face, which DFT holds as they are. r²SCAN+rVV10 in our DFT code (PAW, 480 eV, dipole correction) relaxed up to 6 Å on each side of the interface, and the same atoms of each slab alone, for up to three pairs of endings. The values are those of the pair with the highest work of separation less the cost of its two cuts, which is the potential's less what the bare slabs gain in DFT. Band edges are those of the unstrained bulk crystals in HSE06, plus any spin–orbit shift from r²SCAN in VASP, lined up by the atoms' potentials in each slab's middle, and followed to the interface along any field there.", "check_against_measurements": {"summary": "The barriers were compared with published measurements on 249 pairs, whatever face was measured and with a pair's two barriers related by its measured gap, and were 0.45 eV off for electrons and 0.53 for holes (root mean square), with the largest misses on wide gaps. Their differences between two substrates under one metal beat predicting none, though for electrons only narrowly without the gaps of over 5 eV, but those between two metals on one substrate didn't: they were 0.44 eV off against 0.38, though 70% of those measured at 0.2 eV or more had the right sign. The works were compared with those of 62 pairs, mostly from liquid drops on ceramics or glass and then raised by 28% (the median by which the solid metals' calculated surface energies exceed their liquids' measured surface tensions), and were 0.76 J/m² too high on average, most of all on nitrides, SiC and diamond, and their differences were worse than predicting none (1.04 against 0.54 J/m²). The dipole is unchecked. Where two metals' barriers were calculated to differ by 0.65 eV or more, the measured difference was typically a third of that, so a ranking of metals is the calculation's, and may not hold in real contacts. The 25 electron barriers that were calculated at 0.6 eV or less, with 1.5 eV or more for holes, were 0.5 eV too low on average. About a fifth of the library was added after this comparison: most of its magnets, ordered alloys and semimetals, every crystal of over 24 atoms, and those with Pr, Nd or a noble gas. Eleven electron barriers with those metals, seven of them Cr's, were then 0.77 eV off, or 0.43 without Cr on BN, which was 2.2 eV too low. Three more were stopped unfinished.", "properties": {"electron barrier": {"bar": "missed, with an error in a change of substrate of 0.63 eV, against a bar of 0.40 and 1.31 for predicting no change", "least_change_taken_as_resolved": "0.65 eV"}, "hole barrier": {"bar": "missed, with an error in a change of substrate of 0.80 eV, against a bar of 0.40 and 1.71 for predicting no change", "least_change_taken_as_resolved": "0.8 eV"}}, "failed": {"a barrier's change between two metals on one substrate": "an error of 0.44 eV, against a bar of 0.40 and 0.38 for predicting no change", "work of separation": "an error in a change of 1.04 J/m², against a bar of 0.45 and 0.54 for predicting no change"}}, "known_limit": "Against measurements of liquid metals on crystals with a gap, this method's works of separation did worse than predicting no change. They are those of ideal, clean faces, and can be many times the measured ones, above all on diamond, SiC and nitrides. Our DFT code often warns that a k-mesh, which is shifted off Γ, lacks the crystal's symmetry. For 107 bulk crystals with that warning, the HSE06 gaps were within 0.1 eV of VASP's. Its effect on the slabs is untested.", "warnings": ["Nothing tests how far the two crystals would react in time, or whether this interface could be grown. Other faces, endings or oxygen contents can give very different values."], "caution": "Some of these results are doubtful; see the notes after them.", "substrate": {"formula": "CdSe", "space_group": "F-43m", "lattice_lengths_A": [6.111, 6.111, 6.111], "face": "(110)", "cells_in_the_ending": 1, "outer_planes_before_relaxing": "CdSe, CdSe at 2.2 Å", "on_the_relaxed_bare_face": "each element's outermost atom lies at a depth of 0.0 Å for Se and 0.7 Å for Cd", "hse06_gap_eV": 1.39, "r2scan_rvv10_gap_without_spin_orbit_coupling_eV": 1.01, "spin_orbit_coupling_included": true, "bare_ionisation_energy_eV": 6.18, "bare_electron_affinity_eV": 4.79}, "film": {"formula": "PtSi", "space_group": "Pnma", "lattice_lengths_A": [5.611, 3.606, 5.932], "face": "(100)", "cells_in_the_ending": 1, "outer_planes_before_relaxing": "Si, Pt₂ at 1.0 Å, Si at 2.0 Å, Si at 2.8 Å", "on_the_relaxed_bare_face": "each element's outermost atom lies at a depth of 0.0 Å for Si and 0.9 Å for Pt", "note": "The lattice lengths are the unstrained crystal's, and the bare levels the strained film's.", "bare_work_function_eV": 5.13}, "fit": "5 cells of PtSi(100) on 4 of CdSe(110), with [001] along [001], in 105.6 Å² and 188 atoms; the film is strained by +3.0% and −4.1% in the plane and +1.2% along its normal", "values": {"electron_barrier_eV": 0.18, "hole_barrier_eV": 1.21, "work_of_separation_J_per_m2": 1.44, "shortest_distance_across_A": 2.28, "interface_dipole_eV": 0.16}, "standard_errors": {"electron_barrier_eV": 0.2, "hole_barrier_eV": 0.2, "interface_dipole_eV": 0.2}, "definitions": {"electron_barrier_eV": "The substrate's conduction edge less the Fermi level.", "hole_barrier_eV": "The Fermi level less the substrate's valence edge.", "work_of_separation_J_per_m2": "The energy to part the interface into two relaxed slabs, with the film still strained.", "shortest_distance_across_A": "The shortest distance between an atom of the substrate and one of the film.", "interface_dipole_eV": "How far joining raises the film's levels against the substrate's, from where a common vacuum level puts them.", "standard_errors": "Rough allowances for tied endings, a field in a slab, charge in r²SCAN's bands or a semimetal's gap on the k-mesh. They aren't statistical, and leave out the method's own error."}, "search": ["the learned potential PET-MAD, with D3's dispersion, relaxed 32 placings, and has a work of separation of 1.48 J/m² for this one", "CdSe ends, before relaxing and in one cell of its face, in CdSe, CdSe at 2.2 Å", "PtSi ends, before relaxing and in one cell of its face, in Si, Pt₂ at 1.0 Å, Si at 2.0 Å, Si at 2.8 Å"], "other_endings": [], "bonding": "shortest distance across 2.28 Å (Si–Se, the film's atom first); contacts within 1.17 times their covalent radii and 0.7 Å of both atoms' shortest: Si–Se 4.7 per nm² at 2.28–2.44 Å, Pt–Cd 11.4 per nm² at 2.71–3.17 Å", "structure": {"cell_A": [[0.0, 6.111, 0.0], [-17.284, 0.0, 0.0], [0.0, 0.0, 50.4]], "symbols": "Cd Se Cd Se Cd Se Cd Se Cd Se Cd Se Cd Se Cd Se Cd Se Cd Se Cd Se Cd Se Cd Se Cd Se Cd Se Cd Se Cd Se Cd Se Cd Se Cd Se Cd Se Cd Se Cd Se Cd Se Cd Se Cd Se Cd Se Cd Se Cd Se Cd Se Cd Se Cd Se Cd Se Cd Se Cd Se Cd Se Cd Se Cd Se Cd Se Cd Se Cd Se Cd Se Cd Se Cd Se Si Pt Pt Si Si Pt Pt Si Si Pt Pt Si Si Pt Pt Si Si Pt Pt Si Si Pt Pt Si Si Pt Pt Si Si Pt Pt Si Si Pt Pt Si Si Pt Pt Si Si Pt Pt Si Si Pt Pt Si Si Pt Pt Si Si Pt Pt Si Si Pt Pt Si Si Pt Pt Si Si Pt Pt Si Si Pt Pt Si Si Pt Pt Si Si Pt Pt Si Si Pt Pt Si Si Pt Pt Si Si Pt Pt Si Si Pt Pt Si Si Pt Pt Si", "substrate_atoms": 88, "positions_from_the_learned_potential_A": [[-12.96, 0.48, 7.61], [-10.8, 1.69, 6.88], [-10.8, 3.07, 9.11], [-12.96, 4.6, 9.28], [-12.96, 0.04, 11.43], [-10.8, 1.57, 11.34], [-10.8, 3.06, 13.54], [-12.96, 4.58, 13.54], [-12.96, 0.0, 15.7], [-10.8, 1.53, 15.7], [-10.8, 3.06, 17.86], [-12.96, 4.58, 17.86], [-12.96, 0.0, 20.02], [-10.8, 1.53, 20.02], [-10.8, 3.06, 22.18], [-12.96, 4.58, 22.18], [-12.98, 6.05, 24.39], [-10.81, 1.41, 24.22], [-10.8, 3.03, 26.24], [-12.93, 4.51, 26.54], [-12.69, 5.4, 29.06], [-10.81, 1.22, 28.2], [-8.64, 0.48, 7.61], [-6.48, 1.69, 6.88], [-6.48, 3.07, 9.11], [-8.64, 4.6, 9.28], [-8.64, 0.04, 11.43], [-6.48, 1.57, 11.34], [-6.48, 3.06, 13.54], [-8.64, 4.58, 13.54], [-8.64, 0.0, 15.7], [-6.48, 1.53, 15.7], [-6.48, 3.06, 17.86], [-8.64, 4.58, 17.86], [-8.64, 0.0, 20.02], [-6.48, 1.53, 20.02], [-6.48, 3.06, 22.18], [-8.64, 4.58, 22.18], [-8.63, 6.05, 24.39], [-6.48, 1.46, 24.27], [-6.47, 3.1, 26.3], [-8.68, 4.51, 26.54], [-8.94, 5.4, 29.06], [-6.88, 1.27, 28.2], [-4.32, 0.48, 7.61], [-2.15, 1.69, 6.88], [-2.16, 3.07, 9.11], [-4.32, 4.6, 9.28], [-4.32, 0.04, 11.43], [-2.16, 1.57, 11.34], [-2.16, 3.06, 13.54], [-4.32, 4.58, 13.54], [-4.32, 0.0, 15.7], [-2.16, 1.53, 15.7], [-2.16, 3.06, 17.86], [-4.32, 4.58, 17.86], [-4.32, 0.0, 20.02], [-2.16, 1.53, 20.02], [-2.16, 3.06, 22.18], [-4.32, 4.58, 22.18], [-4.29, 0.0, 24.35], [-2.17, 1.59, 24.4], [-2.17, 3.27, 26.48], [-4.39, 4.66, 26.61], [-5.18, 5.38, 29.08], [-2.18, 1.48, 28.44], [-17.28, 0.48, 7.61], [-15.12, 1.69, 6.88], [-15.12, 3.07, 9.11], [-17.28, 4.6, 9.28], [-17.28, 0.04, 11.43], [-15.12, 1.57, 11.34], [-15.12, 3.06, 13.54], [0.0, 4.58, 13.54], [0.0, 0.0, 15.7], [-15.12, 1.53, 15.7], [-15.12, 3.06, 17.86], [0.0, 4.58, 17.86], [0.0, 0.0, 20.02], [-15.12, 1.53, 20.02], [-15.12, 3.06, 22.18], [0.0, 4.58, 22.18], [-0.04, 0.0, 24.35], [-15.13, 1.46, 24.27], [-15.14, 3.1, 26.3], [-17.23, 4.66, 26.6], [-16.46, 5.37, 29.08], [-14.74, 1.27, 28.2], [-5.64, 1.18, 43.52], [-7.36, 5.91, 42.65], [-5.64, 3.39, 42.53], [-7.36, 2.06, 41.64], [-5.63, 5.16, 40.88], [-7.36, 0.46, 39.77], [-5.64, 2.85, 39.68], [-7.36, 4.27, 38.79], [-5.63, 1.17, 37.95], [-7.36, 5.88, 36.96], [-5.63, 3.49, 36.89], [-7.36, 2.09, 35.91], [-5.66, 5.11, 35.09], [-7.38, 0.42, 34.17], [-5.66, 2.81, 34.02], [-7.35, 4.21, 33.01], [-5.62, 1.23, 32.19], [-7.34, 5.94, 31.35], [-5.41, 3.45, 31.09], [-7.22, 2.15, 30.29], [-9.09, 1.18, 43.52], [-10.82, 5.91, 42.65], [-9.09, 3.39, 42.53], [-10.82, 2.06, 41.64], [-9.09, 5.16, 40.88], [-10.82, 0.46, 39.77], [-9.09, 2.85, 39.68], [-10.82, 4.27, 38.79], [-9.09, 1.17, 37.95], [-10.81, 5.88, 36.96], [-9.09, 3.49, 36.89], [-10.82, 2.09, 35.91], [-9.1, 5.1, 35.07], [-10.83, 0.42, 34.17], [-9.1, 2.8, 34.01], [-10.82, 4.21, 33.02], [-9.08, 1.21, 32.16], [-10.82, 5.94, 31.34], [-9.04, 3.47, 31.12], [-10.82, 2.13, 30.28], [-12.55, 1.18, 43.52], [-14.28, 5.91, 42.65], [-12.55, 3.39, 42.53], [-14.28, 2.06, 41.64], [-12.55, 5.16, 40.88], [-14.28, 0.46, 39.77], [-12.55, 2.85, 39.68], [-14.28, 4.27, 38.79], [-12.54, 1.17, 37.95], [-14.27, 5.88, 36.96], [-12.54, 3.49, 36.89], [-14.27, 2.09, 35.91], [-12.55, 5.1, 35.07], [-14.27, 0.42, 34.17], [-12.55, 2.8, 34.01], [-14.29, 4.21, 33.01], [-12.56, 1.21, 32.16], [-14.3, 5.94, 31.35], [-12.6, 3.47, 31.12], [-14.41, 2.15, 30.28], [-16.01, 1.18, 43.52], [-0.45, 5.91, 42.65], [-16.01, 3.39, 42.53], [-0.45, 2.06, 41.64], [-16.0, 5.16, 40.88], [-0.45, 0.46, 39.77], [-16.01, 2.85, 39.68], [-0.45, 4.27, 38.79], [-16.0, 1.17, 37.95], [-0.44, 5.88, 36.96], [-16.0, 3.49, 36.89], [-0.44, 2.09, 35.91], [-15.98, 5.11, 35.09], [-0.44, 0.42, 34.19], [-15.99, 2.81, 34.02], [-0.46, 4.23, 33.1], [-16.01, 1.23, 32.19], [-0.47, 5.97, 31.4], [-16.22, 3.45, 31.09], [-0.69, 2.01, 30.29], [-2.18, 1.18, 43.52], [-3.91, 5.91, 42.65], [-2.18, 3.39, 42.53], [-3.91, 2.06, 41.64], [-2.18, 5.16, 40.88], [-3.91, 0.46, 39.77], [-2.18, 2.85, 39.68], [-3.91, 4.27, 38.79], [-2.17, 1.17, 37.95], [-3.9, 5.88, 36.96], [-2.17, 3.49, 36.89], [-3.9, 2.09, 35.91], [-2.18, 5.13, 35.12], [-3.93, 0.42, 34.19], [-2.18, 2.8, 34.18], [-3.9, 4.23, 33.11], [-2.18, 1.22, 32.32], [-3.88, 5.97, 31.4], [-2.18, 3.52, 31.41], [-3.66, 2.01, 30.28]], "relaxed_positions_A": [[-12.96, 0.48, 7.61], [-10.8, 1.69, 6.88], [-10.8, 3.07, 9.11], [-12.96, 4.6, 9.28], [-12.96, 0.04, 11.43], [-10.8, 1.57, 11.34], [-10.8, 3.06, 13.54], [-12.96, 4.58, 13.54], [-12.96, 0.0, 15.7], [-10.8, 1.53, 15.7], [-10.8, 3.06, 17.86], [-12.96, 4.58, 17.86], [-12.96, 0.0, 20.02], [-10.8, 1.53, 20.02], [-10.8, 3.06, 22.18], [-12.96, 4.58, 22.18], [-12.99, 6.05, 24.4], [-10.81, 1.4, 24.2], [-10.81, 3.01, 26.24], [-12.94, 4.49, 26.54], [-12.7, 5.36, 29.09], [-10.82, 1.16, 28.16], [-8.64, 0.48, 7.61], [-6.48, 1.69, 6.88], [-6.48, 3.07, 9.11], [-8.64, 4.6, 9.28], [-8.64, 0.04, 11.43], [-6.48, 1.57, 11.34], [-6.48, 3.06, 13.54], [-8.64, 4.58, 13.54], [-8.64, 0.0, 15.7], [-6.48, 1.53, 15.7], [-6.48, 3.06, 17.86], [-8.64, 4.58, 17.86], [-8.64, 0.0, 20.02], [-6.48, 1.53, 20.02], [-6.48, 3.06, 22.18], [-8.64, 4.58, 22.18], [-8.63, 6.05, 24.4], [-6.48, 1.47, 24.26], [-6.44, 3.11, 26.31], [-8.68, 4.49, 26.54], [-8.94, 5.36, 29.09], [-6.92, 1.25, 28.14], [-4.32, 0.48, 7.61], [-2.15, 1.69, 6.88], [-2.16, 3.07, 9.11], [-4.32, 4.6, 9.28], [-4.32, 0.04, 11.43], [-2.16, 1.57, 11.34], [-2.16, 3.06, 13.54], [-4.32, 4.58, 13.54], [-4.32, 0.0, 15.7], [-2.16, 1.53, 15.7], [-2.16, 3.06, 17.86], [-4.32, 4.58, 17.86], [-4.32, 0.0, 20.02], [-2.16, 1.53, 20.02], [-2.16, 3.06, 22.18], [-4.32, 4.58, 22.18], [-4.28, 0.02, 24.35], [-2.16, 1.61, 24.41], [-2.17, 3.29, 26.53], [-4.38, 4.7, 26.63], [-5.2, 5.4, 29.11], [-2.17, 1.44, 28.4], [-17.28, 0.48, 7.61], [-15.12, 1.69, 6.88], [-15.12, 3.07, 9.11], [-17.28, 4.6, 9.28], [-17.28, 0.04, 11.43], [-15.12, 1.57, 11.34], [-15.12, 3.06, 13.54], [0.0, 4.58, 13.54], [0.0, 0.0, 15.7], [-15.12, 1.53, 15.7], [-15.12, 3.06, 17.86], [0.0, 4.58, 17.86], [0.0, 0.0, 20.02], [-15.12, 1.53, 20.02], [-15.12, 3.06, 22.18], [0.0, 4.58, 22.18], [-0.05, 0.02, 24.35], [-15.13, 1.47, 24.26], [-15.18, 3.11, 26.31], [-17.24, 4.7, 26.63], [-16.44, 5.4, 29.11], [-14.71, 1.24, 28.14], [-5.64, 1.17, 43.5], [-7.37, 5.9, 42.63], [-5.64, 3.38, 42.51], [-7.37, 2.06, 41.63], [-5.64, 5.15, 40.86], [-7.37, 0.46, 39.76], [-5.64, 2.84, 39.66], [-7.37, 4.27, 38.78], [-5.63, 1.16, 37.93], [-7.36, 5.88, 36.95], [-5.63, 3.49, 36.88], [-7.36, 2.09, 35.89], [-5.65, 5.1, 35.08], [-7.37, 0.41, 34.17], [-5.63, 2.79, 34.03], [-7.32, 4.18, 32.98], [-5.63, 1.21, 32.19], [-7.36, 5.95, 31.36], [-5.46, 3.43, 31.11], [-7.24, 2.11, 30.25], [-9.09, 1.17, 43.5], [-10.82, 5.9, 42.63], [-9.09, 3.38, 42.51], [-10.82, 2.06, 41.63], [-9.09, 5.15, 40.86], [-10.82, 0.46, 39.76], [-9.09, 2.84, 39.66], [-10.82, 4.27, 38.78], [-9.09, 1.16, 37.93], [-10.82, 5.88, 36.95], [-9.09, 3.49, 36.88], [-10.82, 2.09, 35.89], [-9.1, 5.1, 35.07], [-10.82, 0.41, 34.17], [-9.07, 2.8, 34.01], [-10.82, 4.18, 33.02], [-9.09, 1.19, 32.18], [-10.82, 5.93, 31.35], [-9.05, 3.42, 31.12], [-10.82, 2.09, 30.24], [-12.55, 1.17, 43.5], [-14.28, 5.9, 42.63], [-12.55, 3.38, 42.51], [-14.28, 2.06, 41.63], [-12.55, 5.15, 40.86], [-14.28, 0.46, 39.76], [-12.55, 2.84, 39.66], [-14.28, 4.27, 38.78], [-12.55, 1.16, 37.93], [-14.27, 5.88, 36.95], [-12.55, 3.49, 36.88], [-14.28, 2.09, 35.89], [-12.54, 5.1, 35.07], [-14.27, 0.4, 34.17], [-12.57, 2.8, 34.01], [-14.32, 4.18, 32.98], [-12.55, 1.19, 32.18], [-14.27, 5.95, 31.36], [-12.58, 3.42, 31.12], [-14.4, 2.11, 30.25], [-16.01, 1.17, 43.5], [-0.45, 5.9, 42.63], [-16.01, 3.38, 42.51], [-0.45, 2.06, 41.63], [-16.01, 5.15, 40.86], [-0.45, 0.46, 39.76], [-16.01, 2.84, 39.66], [-0.45, 4.27, 38.78], [-16.0, 1.16, 37.93], [-0.45, 5.88, 36.95], [-16.0, 3.49, 36.88], [-0.45, 2.09, 35.89], [-15.98, 5.1, 35.08], [-0.44, 0.4, 34.2], [-16.01, 2.79, 34.03], [-0.47, 4.21, 33.06], [-16.0, 1.21, 32.19], [-0.46, 5.98, 31.41], [-16.18, 3.43, 31.11], [-0.66, 2.0, 30.23], [-2.18, 1.17, 43.5], [-3.91, 5.9, 42.63], [-2.18, 3.38, 42.51], [-3.91, 2.06, 41.63], [-2.18, 5.15, 40.86], [-3.91, 0.46, 39.76], [-2.18, 2.84, 39.66], [-3.91, 4.27, 38.78], [-2.18, 1.16, 37.93], [-3.9, 5.88, 36.95], [-2.18, 3.49, 36.88], [-3.9, 2.09, 35.89], [-2.18, 5.12, 35.1], [-3.91, 0.4, 34.2], [-2.18, 2.78, 34.18], [-3.88, 4.21, 33.06], [-2.18, 1.23, 32.3], [-3.89, 5.98, 31.41], [-2.18, 3.49, 31.36], [-3.69, 2.0, 30.23]], "largest_force_eV_per_A": 0.016}, "notes_on_the_results": {"warnings": ["The Fermi level has reached r²SCAN's own conduction band, whose carriers hold it back, so the barriers are less sure. The edges are read just behind the relaxed atoms.", "The joined cell has rearranged, moving an atom of Cd in CdSe by 1.2 Å, and another search could end elsewhere.", "The crystals have begun to react or mix, and the values include that. These atoms have lost at least half of their shortest bonds to their own crystal, and are bonded to the other: 1 Se of CdSe (from Cd to Si)."]}, "run_times": ["structure search with the learned potential PET-MAD and D3 (188 atoms): 188 s on 16 vCPUs (Intel Xeon).", "r²SCAN+rVV10 potentials and edges of a bulk crystal in our DFT code (2 atoms): 6 s on 16 vCPUs (Intel Xeon).", "HSE06 band edges of a bulk crystal in our DFT code (2 atoms): 11 s on 16 vCPUs (Intel Xeon).", "r²SCAN+rVV10 relaxation of a slab in our DFT code, 3 runs (88 to 188 atoms): 221 to 1,617 s each on 16 vCPUs (Intel Xeon).", "r²SCAN+rVV10 single point of a slab in our DFT code (188 atoms): 386 s on 60 vCPUs (Intel Xeon).", "r²SCAN+rVV10 single point of a slab in our DFT code, 2 runs (88 to 100 atoms): 281 to 300 s each on 16 vCPUs (Intel Xeon)."]}